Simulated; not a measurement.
{"film": "amorphous InGaZnO₄ (cooled at 270 K/ps)", "defect": "two H in an oxygen vacancy", "series": "Pairs of H in oxygen vacancies in amorphous InGaZnO₄ (cooled at 270 K/ps), from site to site", "method": "Plane-wave PAW DFT in our DFT code, at the one k-point (¼, ¼, ¼) and at the film's own fixed lattice. r²SCAN found the structures, with the middle of a smooth cutoff at 330 eV in the searches and then at 540 eV. HSE06, DD-PBE0 and HISS are single points at those structures, at 510 eV. DD-PBE0 has 1/ε∞ = 0.279 of exact exchange, by the film's calculated ε∞, and HISS is a double range-separated hybrid. An even number of electrons was relaxed without spin, and then tested for a lower magnetic state in r²SCAN, but in the hybrids only at saddles with a narrow gap. \"HSE06, relaxed\" is no single point, but has each structure converged again in HSE06. At each charge DFT relaxed starting structures about the site, and for a full shell that stayed there a learned potential proposed more. The lowest form at the site was taken, which needn't be the lowest in the cell. Where hops were searched, it then settled, step by step, into any lower minimum that it reaches with its electrons kept, either over less than 0.2 eV or, if that minimum is no hop away, by a way no higher than its lowest hop. Values are for the settled form unless they say otherwise. At charge 0 only forms with both H on metals were searched, and others may lie lower. At +2, which was searched less widely, the pair is H₂, or one H on metal with a hydroxyl near it. A hop moves an O or H by over 1.5 Å to another site, or changes what an H is bonded to. It keeps any trapped electrons at every minimum and saddle on its way, and in r²SCAN has a barrier back of at least 0.15 eV. Its barrier is r²SCAN's highest saddle over the start, with no zero-point energy or correction for images. Where it has several, those within 0.1 eV of that one were tested too, and some lower ones, as where its prefactor is large. Its rate adds the waiting time over any of them that lengthens the wait by a quarter or more in some method. An untested one may still be the slowest. A rate is along that one way, and counts no time in any minimum but the start. A hop's end may fall further. A single hop may be undone, so these aren't the activation energies of diffusion. Climbing-image nudged elastic bands (NEBs) ran towards the likeliest neighbouring minima. A saddle was sought at each hump, and any that converged was relaxed down both sides, until saddles, or NEBs with no hump, joined the two ends, or a few rounds had run. The lowest hops found are given, with each sort of end in turn. Rates are from harmonic transition-state theory with quantum modes and no thermal expansion, times Skodje and Truhlar's tunnelling factor for a parabolic barrier. A prefactor is one saddle's rate divided by exp(−barrier/kT), so it includes the zero-point energy, which the barrier leaves out. Every method's rate has r²SCAN's prefactor, in which any other mode within 15 cm⁻¹ of zero counts as 15. The modes are the whole cell's, at the lower cutoff. Structures and charges are r²SCAN's. In, Ga and Zn count as bonded to O within 2.65, 2.35 and 2.5 Å, and to H within 2.45, 2.2 and 2.25. A bond to O is broken or made if it passes that by 0.15 Å on both sides. Coordinates are in Å from the O, the vacant site, the H or the middle of two H.", "film's_making": "The film is modelled by 8 cubic, periodic and stoichiometric cells of 168 atoms, with no surface and no hydrogen of their own. A learned potential cooled each from a melt, at 270 K/ps from 1,900 to 700 K, at no pressure. r²SCAN relaxed the cells to zero pressure, though a cube keeps a shear stress of about 1 GPa, and aged them: it put a vacancy (neutral, and +2) or a proton at each O, or a hydride beside each metal atom, relaxed, undid that and relaxed again, and kept any form that was over 0.04 eV lower with no O–O or metal–metal bond. A wider search can still find lower ones. A sputtered or ALD film isn't made so, and its structure may differ.", "known_errors": "At 34 sites r²SCAN's search was repeated with twice the effort and another seed. Of their 50 lowest barriers, 37 stayed within 0.05 eV. The rest moved by a median of 24%, and three several-fold, mostly as the defect began in another form. At the full cutoff and with opposite finite differences, 12 hops' r²SCAN prefactors moved by 0.08 of a decade (root mean square; 20%), but the harmonic approximation itself wasn't tested. Converged again in cells eight times as large, in r²SCAN at the lower cutoff, 61 barriers moved by 0.10 eV (root mean square; 12% of their mean), and most where the defect rearranges the film widely. Nine more had saddles whose filled level lay over r²SCAN's conduction edge or within 0.3 eV of it, and at least four of those ionised. Even with their electrons kept at the defect, the nine fell by 25% on average (17% in HSE06 at those structures), and two by over 75%. At the same structures, 31 r²SCAN barriers differed in VASP by 0.05 eV (root mean square; 6%). Against the RPA at the same structures, 36 barriers of defects with H were on average 12% lower in r²SCAN, and 7 to 8% in HSE06 and DD-PBE0, while HISS's scattered by 12%. For 24 of bare vacancies, the root mean square difference was 5% in HSE06 and DD-PBE0, 10% in r²SCAN and 14% in HISS.", "lab_check": "We found no measured barrier or rate that is known to be this defect's, so these values are unchecked. Models of films' anneals and transistors' drift that were built on like calculations have missed their tests against measurements.", "cell": {"atoms": "In24 Ga24 Zn24 O96", "side_Å": 13.01, "film's_density_g/cm³": 5.75}, "site": "cell 3, site 167 (In2Zn2), an O that was chosen at random, apart from its cell's others", "charges": [{"charge": "0", "start": {"vacant_O_site_in_the_perfect_film": {"its_metals_(and_how_many_O_each_has)": "Zn at 1.87 Å (4 O), Zn at 1.98 Å (5 O), In at 2.08 Å (6 O), In at 2.22 Å (6 O)", "Bader_charge_e": -1.28, "electron's_potential_energy_over_the_mean_at_O_eV": 0.01}, "hydrogen_is": "two H on metals", "hydrogen": [{"nearest_O_Å": 2.381, "its_metals": "Zn at 1.67 Å (4 O), Ga at 1.79 Å (4 O)", "other_H_Å": 2.47, "Bader_charge_e": -0.46}, {"nearest_O_Å": 2.708, "its_metals": "Zn at 1.59 Å (3 O), In at 2.08 Å (5 O)", "other_H_Å": 2.47, "Bader_charge_e": -0.45}]}, "search": "91 relaxations at neighbouring places, 28 NEBs and 27 saddles", "ionising": "It can give electrons to the conduction band, as it becomes one H on metal and a hydroxyl. In r²SCAN the lowest such way found has its top 1.50 eV over the start. That is only an upper bound, and has no rate, since the band lies well over its true edge at this k-point.", "hops": [{"hop": "H moves among the metals", "saddles_on_the_way": 4, "at_the_highest": "a rearrangement on the way", "H_moves_Å": [1.74, 0.41], "film's_change": {"furthest_move": "In by 1.86 Å", "move_over_0.5_Å": "1 In, 9 O and 2 Zn", "bonds_broken": "3 In–O, 1 Ga–O and 4 Zn–O", "bonds_made": "4 In–O and 5 Zn–O"}, "saddle": {"its_unstable_mode_moves_most": "O", "hydrogen": [{"nearest_O_Å": 2.456, "its_metals": "Zn at 1.72 Å (4 O), In at 1.97 Å (4 O)", "other_H_Å": 2.34, "Bader_charge_e": -0.46}, {"nearest_O_Å": 2.67, "its_metals": "Zn at 1.58 Å (3 O), In at 2.02 Å (5 O)", "other_H_Å": 2.34, "Bader_charge_e": -0.47}], "moving_O's_metals": "Ga at 1.78 Å (4 O), In at 1.99 Å (4 O)", "atoms_within_3.5_Å_of_the_moving_O_xyz": "O 0.00 0.00 0.00; Ga -0.85 -1.13 -1.08; In 1.05 1.46 0.84; Zn 1.17 -2.23 1.01; O 0.05 -2.70 -0.70; O -0.33 -1.74 2.16; O -0.25 2.23 -1.86; Ga -1.51 2.49 -0.55; O -0.40 -0.82 -2.88; O -2.78 1.22 -0.17; O 2.91 0.51 0.85; O -0.54 2.91 0.99; O -2.64 -1.74 -1.10; O 1.28 0.86 2.99; O 2.78 0.29 -2.01; Ga 3.40 -0.60 -0.56", "imaginary_wavenumber_cm⁻¹": 99}, "end": {"hydrogen_is": "two H on metals", "hydrogen": [{"nearest_O_Å": 2.484, "its_metals": "In at 1.71 Å (5 O)", "other_H_Å": 2.38, "Bader_charge_e": -0.34}, {"nearest_O_Å": 2.52, "its_metals": "Zn at 1.60 Å (3 O), Zn at 2.04 Å (4 O), In at 2.18 Å (5 O)", "other_H_Å": 2.38, "Bader_charge_e": -0.48}]}, "end_over_the_start_eV": {"r²SCAN": 0.47, "HSE06": 0.48, "DD-PBE0": 0.5, "HISS": 0.62, "HSE06, relaxed": 0.47}, "barrier_eV": {"r²SCAN": 0.81, "HSE06": 0.73, "DD-PBE0": 0.74, "HISS": 0.71, "HSE06, relaxed": 0.73}, "barrier's_range_across_methods": {"eV": 0.11, "percent_of_their_mean": 14}, "zero-point_change_eV": -0.02, "other_saddles_that_slow_it": [{"over_r²SCAN's_highest_eV": {"r²SCAN": -0.08, "HSE06": -0.02, "DD-PBE0": -0.01, "HISS": 0.12}, "imaginary_wavenumber_cm⁻¹": 44, "zero-point_change_eV": -0.03, "prefactor_THz": {"100 °C": 16.0, "250 °C": 15.0, "400 °C": 15.0}}, {"over_r²SCAN's_highest_eV": {"r²SCAN": -0.13, "HSE06": -0.11, "DD-PBE0": -0.1, "HISS": -0.04}, "imaginary_wavenumber_cm⁻¹": 108, "zero-point_change_eV": -0.04, "prefactor_THz": {"100 °C": 56.0, "250 °C": 47.0, "400 °C": 43.0}}], "rates": {"100 °C": {"prefactor_THz": 31.0, "log10_of_the_rate_per_second": {"r²SCAN": 2.5, "HSE06": 3.3, "DD-PBE0": 3.2, "HISS": 2.0, "HSE06, relaxed": 3.3}, "range_in_decades": 1.3, "H's_rate_over_D's": 1.0}, "250 °C": {"prefactor_THz": 32.0, "log10_of_the_rate_per_second": {"r²SCAN": 5.5, "HSE06": 6.1, "DD-PBE0": 6.0, "HISS": 5.2, "HSE06, relaxed": 6.1}, "range_in_decades": 0.9, "H's_rate_over_D's": 1.0}, "400 °C": {"prefactor_THz": 33.0, "log10_of_the_rate_per_second": {"r²SCAN": 7.2, "HSE06": 7.6, "DD-PBE0": 7.5, "HISS": 6.9, "HSE06, relaxed": 7.6}, "range_in_decades": 0.7, "H's_rate_over_D's": 1.0}}, "notes": ["Its rates, and H's over D's (in r²SCAN), count the other saddles given too, while the barrier and the prefactor beside them are those of r²SCAN's highest alone. A height over it is from single points at both saddles, as the search left them, with spin tested only at a narrow gap. Relaxed HSE06 takes HSE06's."]}, {"hop": "from two H on metals to H₂", "saddles_on_the_way": 4, "H_moves_Å": [1.3, 2.68], "film's_change": {"furthest_move": "In by 2.27 Å", "move_over_0.5_Å": "1 In, 8 O and 2 Zn", "bonds_broken": "3 In–O, 1 Ga–O and 3 Zn–O", "bonds_made": "4 In–O and 2 Zn–O"}, "saddle": {"its_unstable_mode_moves_most": "H", "hydrogen": [{"nearest_O_Å": 2.348, "its_metals": "Ga at 1.73 Å (4 O)", "other_H_Å": 1.066, "Bader_charge_e": -0.3}, {"nearest_O_Å": 2.569, "its_metals": "Zn at 1.85 Å (3 O), Zn at 2.00 Å (4 O), In at 2.24 Å (5 O)", "other_H_Å": 1.066, "Bader_charge_e": -0.24}], "atoms_within_3.5_Å_of_the_moving_H_xyz": "H 0.00 0.00 0.00; H 0.17 0.05 1.05; Zn 1.33 0.47 -1.21; Zn -1.50 1.32 -0.19; In -0.97 -1.72 -1.06; Ga 1.50 0.67 1.95; O 2.52 0.29 0.41; O -2.65 -0.29 0.20; O 0.54 -2.66 0.11; O 0.02 2.83 -0.64; O -1.74 2.29 1.50; O -0.03 0.58 3.33; O 2.65 -0.80 -1.96; O 1.64 2.56 1.70", "imaginary_wavenumber_cm⁻¹": 900}, "end": {"hydrogen_is": "H₂", "hydrogen": [{"nearest_O_Å": 2.155, "other_H_Å": 0.743, "Bader_charge_e": 0.0}, {"nearest_O_Å": 2.216, "other_H_Å": 0.743, "Bader_charge_e": -0.03}], "trapped_electrons": {"of_the_highest_filled_level": "Zn with 3 O has 20% (and gains 0.56 e), In with 5 O has 13% (and gains 0.44 e), Zn with 4 O has 7% (and gains 0.14 e)", "closest_of_those_metals": "Zn–Zn at 2.84 Å, against 3.17 in the perfect film"}}, "end_over_the_start_eV": {"r²SCAN": 0.87, "HSE06": 0.84, "DD-PBE0": 0.89, "HISS": 1.07, "HSE06, relaxed": 0.84}, "barrier_eV": {"r²SCAN": 1.75, "HSE06": 1.86, "DD-PBE0": 1.95, "HISS": 2.26, "HSE06, relaxed": 1.86}, "barrier's_range_across_methods": {"eV": 0.51, "percent_of_their_mean": 26}, "zero-point_change_eV": -0.14, "rates": {"100 °C": {"prefactor_THz": 3700.0, "log10_of_the_rate_per_second": {"r²SCAN": -8.0, "HSE06": -9.5, "DD-PBE0": -10.8, "HISS": -14.9, "HSE06, relaxed": -9.5}, "range_in_decades": 6.9, "H's_rate_over_D's": 2.7}, "250 °C": {"prefactor_THz": 1400.0, "log10_of_the_rate_per_second": {"r²SCAN": -1.7, "HSE06": -2.8, "DD-PBE0": -3.6, "HISS": -6.6, "HSE06, relaxed": -2.7}, "range_in_decades": 4.9, "H's_rate_over_D's": 2.0}, "400 °C": {"prefactor_THz": 930.0, "log10_of_the_rate_per_second": {"r²SCAN": 1.9, "HSE06": 1.0, "DD-PBE0": 0.4, "HISS": -1.9, "HSE06, relaxed": 1.1}, "range_in_decades": 3.8, "H's_rate_over_D's": 1.7}}}, {"hop": "from two H on metals to one H on metal and a hydroxyl", "saddles_on_the_way": 4, "H_moves_Å": [1.49, 2.23], "film's_change": {"furthest_move": "In by 2.03 Å", "move_over_0.5_Å": "2 In, 12 O, 3 Zn and 1 Ga", "bonds_broken": "5 In–O, 1 Ga–O and 4 Zn–O", "bonds_made": "7 In–O and 2 Zn–O"}, "saddle": {"its_unstable_mode_moves_most": "H", "hydrogen": [{"nearest_O_Å": 2.414, "its_metals": "Zn at 1.75 Å (4 O), Ga at 1.77 Å (4 O)", "other_H_Å": 3.515, "Bader_charge_e": -0.48}, {"nearest_O_Å": 1.327, "next_O_Å": 2.54, "between_those_O_Å": 2.75, "nearest_O's_metals": "In at 2.10 Å (5 O), In at 2.18 Å (6 O), In at 2.21 Å (5 O)", "its_metals": "Zn at 1.86 Å (3 O), In at 2.26 Å (5 O), In at 2.32 Å (5 O)", "other_H_Å": 3.515, "Bader_charge_e": 0.01}], "atoms_within_3.5_Å_of_the_moving_H_xyz": "H 0.00 0.00 0.00; O 0.06 -0.13 -1.32; Zn 1.04 0.65 1.40; In -1.71 1.15 -0.95; In -1.16 -1.37 1.47; In 1.79 -1.31 -1.13; O 0.14 -2.54 0.01; O 2.51 -0.54 0.64; O -0.21 2.63 -0.97; O -2.74 -0.69 0.07; O 2.30 2.30 0.73; O -2.36 2.29 0.69; Zn -1.53 1.56 2.60; In -0.58 -0.40 -3.39", "imaginary_wavenumber_cm⁻¹": 1311}, "end": {"hydrogen_is": "one H on metal and a hydroxyl", "hydrogen": [{"nearest_O_Å": 2.403, "its_metals": "Ga at 1.57 Å (3 O)", "other_H_Å": 5.26, "Bader_charge_e": -0.43}, {"nearest_O_Å": 0.974, "next_O_Å": 2.16, "between_those_O_Å": 2.76, "nearest_O's_metals": "In at 2.16 Å (6 O), In at 2.18 Å (5 O), In at 2.43 Å (6 O)", "other_H_Å": 5.26, "Bader_charge_e": 0.59}], "trapped_electrons": {"of_the_highest_filled_level": "Zn with 2 O has 20% (and gains 0.63 e), Zn with 4 O has 13% (and gains 0.28 e), In with 5 O has 9% (and gains 0.32 e)", "closest_of_those_metals": "Zn–Zn at 2.58 Å, against 3.17 in the perfect film"}}, "end_over_the_start_eV": {"r²SCAN": 0.74, "HSE06": 0.81, "DD-PBE0": 0.89, "HISS": 1.21, "HSE06, relaxed": 0.79}, "barrier_eV": {"r²SCAN": 1.87, "HSE06": 1.98, "DD-PBE0": 2.07, "HISS": 2.42, "HSE06, relaxed": 1.97}, "barrier's_range_across_methods": {"eV": 0.55, "percent_of_their_mean": 27}, "zero-point_change_eV": -0.15, "rates": {"100 °C": {"prefactor_THz": 13000.0, "log10_of_the_rate_per_second": {"r²SCAN": -9.1, "HSE06": -10.6, "DD-PBE0": -11.8, "HISS": -16.6, "HSE06, relaxed": -10.4}, "range_in_decades": 7.5, "H's_rate_over_D's": 4.8}, "250 °C": {"prefactor_THz": 2700.0, "log10_of_the_rate_per_second": {"r²SCAN": -2.6, "HSE06": -3.6, "DD-PBE0": -4.5, "HISS": -7.9, "HSE06, relaxed": -3.5}, "range_in_decades": 5.3, "H's_rate_over_D's": 2.4}, "400 °C": {"prefactor_THz": 1500.0, "log10_of_the_rate_per_second": {"r²SCAN": 1.2, "HSE06": 0.4, "DD-PBE0": -0.3, "HISS": -3.0, "HSE06, relaxed": 0.5}, "range_in_decades": 4.1, "H's_rate_over_D's": 1.9}}, "notes": ["Its prefactor is unusually large, as the modes are much softer at the saddle. The harmonic rate may be too high, or another of its saddles may limit it."]}]}], "note_on_the_runs": "A run of rough relaxations has up to four, with the time of all and the steps of the longest.", "run_times": ["rough r²SCAN relaxations of a search, in our DFT code, 24 runs (169 atoms): 303 to 814 s each on 8 vCPUs (AMD EPYC).", "rough r²SCAN bands, with their saddles and descents, in our DFT code, 28 runs (169 atoms): 115 to 2,412 s each on 8 vCPUs (AMD EPYC).", "r²SCAN saddle search and single point, in our DFT code, 4 runs (169 atoms): 287 to 1,003 s each on 8 vCPUs (AMD EPYC).", "single points in HSE06, DD-PBE0, HISS, with the search for lower states, in our DFT code, 6 runs (169 atoms): 38 to 106 s each on one H200.", "HSE06 saddle search and single point, in our DFT code, 3 runs (169 atoms): 30 to 33 s each on one H200.", "r²SCAN relaxation and single point, in our DFT code, 3 runs (169 atoms): 267 to 376 s each on 8 vCPUs (AMD EPYC).", "HSE06 relaxation and single point, in our DFT code, 3 runs (169 atoms): 23 to 28 s each on one H200.", "the whole cell's rough r²SCAN force constants, by finite differences, in our DFT code, 4 runs (169 atoms): 187 to 237 s each on one H200.", "the whole cell's rough r²SCAN force constants, by finite differences, in our DFT code, 2 runs (169 atoms): 193 to 203 s each on one H100.", "single points in r²SCAN, HSE06, DD-PBE0, HISS, with the search for lower states, in our DFT code, 3 runs (169 atoms): 52 to 73 s each on one H100."]}